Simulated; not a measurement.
{"material": "F-43m ScAuSn(100) on Pnnm OsAs₂(101)", "family": "junctions of semiconductors and insulators", "design": {"substrate": "OsAs2", "film": "ScAuSn", "fit": 1}, "method": "One abrupt interface between two stoichiometric slabs in vacuum, at 0 K, with the film strained to the substrate. Indices are on the axes of each space group's standard setting. Each crystal was relaxed beforehand in r²SCAN+rVV10 in VASP. The learned potential PET-MAD ranked its faces and endings, and with D3 chose the arrangement, and but for magnetic metals and some other magnets set the film's thinning and inner displacements and each slab's far face, which DFT holds as they are. r²SCAN+rVV10 in our DFT code (PAW, 480 eV, dipole correction) relaxed up to 6 Å on each side of the interface, and the same atoms of each slab alone, for up to three pairs of endings. The values are those of the pair with the highest work of separation less the cost of its two cuts, which is the potential's less what the bare slabs gain in DFT. Band edges are those of the unstrained bulk crystals in HSE06, plus any spin–orbit shift from r²SCAN in VASP, lined up by the atoms' potentials in each slab's middle, and followed to the interface along any field there.", "check_against_measurements": {"summary": "The valence offsets were compared with published measurements on 103 pairs, whatever face was measured, and the conduction offsets on 40, many of them derived from measured gaps. They were 0.91 and 0.93 eV off (root mean square). Half of the valence offsets were within 0.38 eV, but 19 missed by over 1 eV, and the worst by 3.9 eV. Sorted afterwards, those with a face that is said to be made neutral by a partly filled plane, or with a warning of a field, did no better than predicting no change, and those with a gap of over 6 eV were about 1.2 eV off. The work and the dipole are unchecked. About a fifth of the library was added after this comparison: most of its magnets, ordered alloys and semimetals, every crystal of over 24 atoms, and those with Pr, Nd or a noble gas.", "properties": {"valence offset": {"bar": "missed, with a mean error in a change of 0.92 eV, against a bar of 0.35 and 1.76 for predicting no change", "least_change_taken_as_resolved": "0.95 eV"}, "conduction offset": {"bar": "missed, with a mean error in a change of 0.70 eV, against a bar of 0.35 and 1.42 for predicting no change", "least_change_taken_as_resolved": "0.95 eV"}}}, "known_limit": "Our DFT code often warns that a k-mesh, which is shifted off Γ, lacks the crystal's symmetry. For 107 bulk crystals with that warning, the HSE06 gaps were within 0.1 eV of VASP's. Its effect on the slabs is untested.", "warnings": ["Nothing tests how far the two crystals would react in time, or whether this interface could be grown. Other faces, endings or oxygen contents can give very different values."], "caution": "Some of these results are doubtful; see the notes after them.", "substrate": {"formula": "OsAs2", "space_group": "Pnnm", "lattice_lengths_A": [5.411, 6.197, 3.027], "face": "(101)", "cells_in_the_ending": 1, "outer_planes_before_relaxing": "As₂, Os₂ at 0.5 Å, As₂ at 0.9 Å, As₂ at 2.6 Å", "on_the_relaxed_bare_face": "each element's outermost atom lies at a depth of 0.0 Å for As and 0.5 Å for Os", "hse06_gap_eV": 1.25, "r2scan_rvv10_gap_without_spin_orbit_coupling_eV": 0.81, "spin_orbit_coupling_included": true, "bare_ionisation_energy_eV": 5.37, "bare_electron_affinity_eV": 4.11}, "film": {"formula": "ScAuSn", "space_group": "F-43m", "lattice_lengths_A": [6.45, 6.45, 6.45], "face": "(100)", "cells_in_the_ending": 2, "outer_planes_before_relaxing": "Au, Sc₂Sn₂ at 1.6 Å", "on_the_relaxed_bare_face": "each element's outermost atom lies at a depth of 0.0 Å for Au, 1.3 Å for Sn and 1.5 Å for Sc", "note": "The lattice lengths are the unstrained crystal's, and the bare levels the strained film's.", "hse06_gap_eV": 0.16, "r2scan_rvv10_gap_without_spin_orbit_coupling_eV": 0.22, "spin_orbit_coupling_included": true, "bare_ionisation_energy_eV": 3.78, "bare_electron_affinity_eV": 3.63}, "fit": "2 cells of ScAuSn(100) on 1 of OsAs₂(101), with [001] along [010], in 38.4 Å² and 96 atoms; the film is strained by −3.9% and −3.9% in the plane and +4.5% along its normal", "values": {"valence_offset_eV": 0.56, "conduction_offset_eV": -0.54, "work_of_separation_J_per_m2": 2.15, "shortest_distance_across_A": 2.57, "interface_dipole_eV": -1.02, "alignment": "straddling (type I), with the lower conduction edge in ScAuSn and the higher valence edge in ScAuSn"}, "standard_errors": {}, "definitions": {"valence_offset_eV": "The film's valence edge less the substrate's.", "conduction_offset_eV": "The film's conduction edge less the substrate's.", "work_of_separation_J_per_m2": "The energy to part the interface into two relaxed slabs, with the film still strained.", "shortest_distance_across_A": "The shortest distance between an atom of the substrate and one of the film.", "interface_dipole_eV": "How far joining raises the film's levels against the substrate's, from where a common vacuum level puts them."}, "search": ["the learned potential PET-MAD, with D3's dispersion, relaxed 32 placings, and has a work of separation of 2.27 J/m² for this one", "OsAs₂ ends, before relaxing and in one cell of its face, in As₂, Os₂ at 0.5 Å, As₂ at 0.9 Å, As₂ at 2.6 Å", "ScAuSn(100) is made neutral by a partly filled outer plane, and ends, before relaxing and in 2 cells of its face, in Au, Sc₂Sn₂ at 1.6 Å"], "other_endings": [], "bonding": "shortest distance across 2.57 Å (Au–As, the film's atom first); contacts within 1.17 times their covalent radii and 0.7 Å of both atoms' shortest: Au–As 5.2 per nm² at 2.57–2.73 Å, Au–Os 5.2 per nm² at 2.84–2.87 Å, Sc–Os 5.2 per nm² at 2.86–2.88 Å, Sc–As 5.2 per nm² at 3.07–3.10 Å", "structure": {"cell_A": [[6.197, 0.0, 0.0], [0.0, 6.2, 0.0], [0.0, 0.0, 60.48]], "symbols": "As As Os Os As As As As Os Os As As As As Os Os As As As As Os Os As As As As Os Os As As As As Os Os As As As As Os Os As As As As Os Os As As As As Os Os As As Au Sc Sn Sc Sn Au Au Sc Sn Sc Sn Au Au Sc Sn Sc Sn Au Au Sc Sn Sc Sn Au Au Sc Sn Sc Sn Au Au Sc Sn Sc Sn Au Au Sc Sn Sc Sn Au", "substrate_atoms": 54, "positions_from_the_learned_potential_A": [[2.25, 4.87, 7.1], [0.85, 1.77, 7.11], [0.08, 5.75, 7.59], [3.01, 2.65, 7.59], [3.94, 0.38, 7.71], [5.35, 3.48, 7.71], [2.27, 3.38, 9.71], [0.82, 0.28, 9.71], [6.19, 4.18, 10.15], [3.11, 1.08, 10.15], [3.94, 5.02, 10.56], [5.36, 1.91, 10.56], [2.27, 1.86, 12.33], [0.83, 4.96, 12.33], [0.0, 2.67, 12.78], [3.1, 5.77, 12.78], [3.93, 3.47, 13.23], [5.37, 0.37, 13.23], [2.27, 0.38, 14.97], [0.83, 3.48, 14.97], [0.0, 1.19, 15.42], [3.1, 4.29, 15.42], [3.93, 2.0, 15.87], [5.37, 5.1, 15.87], [2.27, 5.11, 17.61], [0.83, 2.01, 17.61], [0.0, 5.91, 18.06], [3.1, 2.81, 18.06], [3.93, 0.52, 18.51], [5.37, 3.62, 18.51], [2.27, 3.63, 20.25], [0.83, 0.53, 20.25], [0.0, 4.43, 20.7], [3.1, 1.33, 20.7], [3.93, 5.24, 21.15], [5.37, 2.14, 21.15], [2.27, 2.15, 22.9], [0.83, 5.25, 22.9], [0.0, 2.96, 23.35], [3.1, 6.06, 23.35], [3.93, 3.76, 23.8], [5.37, 0.66, 23.8], [2.27, 0.63, 25.56], [0.83, 3.74, 25.54], [6.2, 1.45, 25.98], [3.1, 4.55, 25.98], [3.93, 2.26, 26.46], [5.37, 5.35, 26.47], [2.25, 5.25, 28.29], [0.79, 2.27, 28.2], [6.17, 6.11, 28.62], [3.13, 3.02, 28.62], [3.96, 0.75, 29.06], [5.34, 3.89, 29.25], [4.72, 1.41, 53.38], [3.14, 3.0, 51.83], [0.19, 3.07, 52.03], [0.12, 6.03, 51.83], [3.07, 5.95, 52.02], [4.73, 4.51, 50.21], [1.63, 1.41, 50.21], [3.18, 6.06, 48.55], [0.08, 6.06, 48.53], [0.08, 2.96, 48.55], [3.18, 2.97, 48.53], [4.73, 1.41, 46.87], [1.63, 4.51, 46.87], [3.18, 2.96, 45.18], [0.08, 2.96, 45.18], [0.08, 6.06, 45.18], [3.18, 6.06, 45.18], [4.73, 4.51, 43.5], [1.63, 1.41, 43.5], [3.18, 6.06, 41.81], [0.08, 6.06, 41.81], [0.08, 2.96, 41.81], [3.18, 2.96, 41.81], [4.73, 1.41, 40.13], [1.63, 4.51, 40.13], [3.18, 2.96, 38.44], [0.08, 2.96, 38.44], [0.08, 6.06, 38.44], [3.18, 6.06, 38.44], [4.73, 4.51, 36.76], [1.63, 1.41, 36.76], [3.18, 6.06, 35.11], [0.08, 6.06, 35.07], [0.08, 2.96, 35.12], [3.18, 2.97, 35.07], [4.73, 1.41, 33.43], [1.61, 4.49, 33.42], [3.4, 3.09, 31.51], [0.14, 2.88, 31.82], [6.09, 5.84, 31.47], [3.25, 5.97, 31.89], [1.7, 1.31, 30.4]], "relaxed_positions_A": [[2.25, 4.87, 7.1], [0.85, 1.77, 7.11], [0.08, 5.75, 7.59], [3.01, 2.65, 7.59], [3.94, 0.38, 7.71], [5.35, 3.48, 7.71], [2.27, 3.38, 9.71], [0.82, 0.28, 9.71], [6.19, 4.18, 10.15], [3.11, 1.08, 10.15], [3.94, 5.02, 10.56], [5.36, 1.91, 10.56], [2.27, 1.86, 12.33], [0.83, 4.96, 12.33], [0.0, 2.67, 12.78], [3.1, 5.77, 12.78], [3.93, 3.47, 13.23], [5.37, 0.37, 13.23], [2.27, 0.38, 14.97], [0.83, 3.48, 14.97], [0.0, 1.19, 15.42], [3.1, 4.29, 15.42], [3.93, 2.0, 15.87], [5.37, 5.1, 15.87], [2.27, 5.11, 17.61], [0.83, 2.01, 17.61], [0.0, 5.91, 18.06], [3.1, 2.81, 18.06], [3.93, 0.52, 18.51], [5.37, 3.62, 18.51], [2.27, 3.63, 20.25], [0.83, 0.53, 20.25], [0.0, 4.43, 20.7], [3.1, 1.33, 20.7], [3.93, 5.24, 21.15], [5.37, 2.14, 21.15], [2.27, 2.15, 22.9], [0.83, 5.25, 22.9], [0.0, 2.96, 23.35], [3.1, 6.06, 23.35], [3.93, 3.76, 23.8], [5.37, 0.66, 23.8], [2.28, 0.65, 25.56], [0.84, 3.77, 25.53], [6.2, 1.47, 25.97], [3.1, 4.57, 25.98], [3.94, 2.28, 26.42], [5.37, 5.37, 26.44], [2.23, 5.25, 28.3], [0.8, 2.28, 28.18], [6.16, 6.14, 28.62], [3.14, 3.04, 28.62], [3.94, 0.76, 28.99], [5.34, 3.91, 29.19], [4.73, 1.41, 53.44], [3.15, 3.0, 51.9], [0.2, 3.07, 52.09], [0.13, 6.03, 51.9], [3.08, 5.96, 52.08], [4.74, 4.52, 50.27], [1.64, 1.42, 50.28], [3.19, 6.07, 48.61], [0.09, 6.07, 48.59], [0.09, 2.97, 48.61], [3.19, 2.97, 48.59], [4.74, 1.42, 46.93], [1.64, 4.52, 46.93], [3.19, 2.97, 45.25], [0.09, 2.97, 45.25], [0.09, 6.07, 45.25], [3.19, 6.07, 45.25], [4.74, 4.52, 43.56], [1.64, 1.42, 43.56], [3.19, 6.07, 41.88], [0.09, 6.07, 41.88], [0.09, 2.97, 41.88], [3.19, 2.97, 41.88], [4.74, 1.42, 40.19], [1.64, 4.52, 40.19], [3.19, 2.97, 38.51], [0.09, 2.97, 38.51], [0.09, 6.07, 38.51], [3.19, 6.07, 38.51], [4.74, 4.52, 36.82], [1.64, 1.42, 36.82], [3.19, 6.06, 35.15], [0.09, 6.07, 35.12], [0.09, 2.97, 35.17], [3.19, 2.97, 35.12], [4.74, 1.43, 33.47], [1.62, 4.49, 33.46], [3.41, 3.13, 31.48], [0.16, 2.88, 31.89], [6.09, 5.83, 31.47], [3.19, 6.05, 31.97], [1.68, 1.34, 30.4]], "largest_force_eV_per_A": 0.031}, "notes_on_the_results": {"warnings": ["Alone, the slab of OsAs₂ has states deep in its gap, as a face that isn't fully reconstructed does. Its bare levels, the dipole and the work may therefore be far from a real surface's, and so may the line-up where the crystals hardly bond.", "The slab of ScAuSn carries a field, by which its levels are put 0.22 eV higher at the interface than in its middle. The values are less sure for that.", "In the slab of ScAuSn, the elements' potentials have shifted from the bulk's by amounts that differ by 0.29 eV, and their mean places its edges.", "Alone, the slab of ScAuSn has states deep in its gap, as a face that isn't fully reconstructed does. Its bare levels, the dipole and the work may therefore be far from a real surface's, and so may the line-up where the crystals hardly bond.", "The joined cell has next to no gap in r²SCAN, so the offsets depend on how the states there are filled."]}, "run_times": ["structure search with the learned potential PET-MAD and D3 (96 atoms): 179 s on 16 vCPUs (AMD EPYC).", "r²SCAN+rVV10 potentials and edges of a bulk crystal in our DFT code, 2 runs (3 to 6 atoms): 4 to 11 s each on 16 vCPUs (AMD EPYC, Intel Xeon).", "HSE06 band edges of a bulk crystal in our DFT code, 2 runs (3 to 6 atoms): 9 to 10 s each on 16 vCPUs (AMD EPYC).", "r²SCAN+rVV10 relaxation of a slab in our DFT code, 3 runs (42 to 96 atoms): 112 to 691 s each on 16 vCPUs (AMD EPYC).", "r²SCAN+rVV10 single point of a slab in our DFT code, 3 runs (42 to 96 atoms): 36 to 272 s each on 16 vCPUs (AMD EPYC)."]}